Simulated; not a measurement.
{"reaction": "Mo(NH2)2Cl2 + NH3 → Mo(NH2)3Cl + HCl", "what": "Protolysis in the gas: the NH2 of NH3 takes the place of Cl on Mo, and that leaves with its H.", "about": "One reaction of two uncharged molecules in the gas. The first is a precursor for atomic layer or chemical vapour deposition, a fragment of one or the product of its earlier exchanges, and the other a co-reactant, etchant, by-product or radical that it may meet. Such reactions run where doses overlap, and are only analogues of those on a surface. The reaction was listed by rule, so the same pair may react faster in another way, and its molecules may never have been made. Each is taken as a monomer, though some, such as BH3 and many of Al's, dimerise. Formulas show which atoms are joined, and no multiple bonds.", "method": {"program": "PySCF 2.15.1, in Gaussian basis sets with density fitting. Elements beyond Kr have scalar-relativistic core potentials, and lighter ones no relativity.", "search": "The learned potential OrbMol-v2 searched each molecule's shapes, conformers and spins. It sought the path from random guesses with the bonds half made, and by drawing the free molecules together, and followed each saddle down on both sides. Isomers of one complex are taken to interconvert freely.", "structures": "The lowest few forms of each molecule and the lowest path's saddles were relaxed in ωB97X-D3(BJ), in def2-TZVP with def2-SVP on C and H. So were that path's intermediates, and the reactants' complex and the deepest one where the potential binds them by over 34 kJ/mol, in one whole spin. That functional also gave the harmonic vibrations (by finite differences), the dipoles, the Mayer bond orders and the Hirshfeld charges, whose free atoms are spherical, spin-restricted Hartree–Fock ones.", "energies": "Single points on those structures in def2-TZVPD, with no counterpoise correction. ωB97M-V is the main method, and each molecule has the spin that is lowest in it. Open shells are unrestricted, and so is a singlet saddle, pair's complex or molecule with a partly filled d shell, where ωB97X-D3(BJ) finds that lower. Those states were tested for stability only in that functional, from which the others start. The d⁰ molecules of Cr, Ru and Os were tested too, unless a doubt says otherwise, but are taken as open shells only where all four functionals prefer that by 8 kJ/mol or more, since exact exchange favours it. Other singlet molecules are restricted and untested. r²SCAN has no exact exchange, and usually puts barriers too low. Spin–orbit coupling is left out, but for the levels of free O, OH and halogen atoms, which are from separate first-order PBE0 runs in our DFT code.", "CCSD(T)": "On restricted Hartree–Fock orbitals with a frozen core, in def2-TZVPP, plus MP2's change on going to def2-QZVPP. It isn't extrapolated to a complete basis. Transition metals' outer s and p shells, and the d shells of Ga to Br and In to I, are correlated in these valence bases with no counterpoise correction, which overbinds their saddles and complexes (by up to 26 kJ/mol, or 39%, in a few tests in MP2).", "thermal_terms": "Ideal gases at 1 bar, of rigid rotors with unscaled harmonic vibrations, each in one conformer. The entropy of modes under about 100 cm⁻¹ is damped by Grimme's formula. All the methods share these terms.", "rates": "Transition-state theory from the free reactants over each saddle, with Eckart's tunnelling. That is in series with their meeting, as hard spheres 5 Å across, and with the products' parting, by detailed balance with such a meeting (or for a single product, with its falling apart at kT/h). They're forward rates, in the limit of high pressure, with any complex in a steady state. An error of 10 kJ/mol changes one eightfold at 300 °C. The shared entropies' error can be tenfold too, and isn't in the spread."}, "known_errors": ["Against measurements on small molecules, ωB97M-V missed three of our five marks. Its reaction enthalpies are off by 7 kJ/mol on average (8%) in 27 cases with no transition metal, which passed, and by 20 (24%) in 14 with one, which missed. Its 16 rates of abstraction are off threefold on average, which passed. Its 12 other rates are off twentyfold, and their changes between like cases by 106%, which missed. The worst are its only two of transition metals: Ti(NMe2)4 with NH3 is ten million times too slow, for no known reason, and Fe(CO)4 with H2, which changes spin, 20,000 times too fast. Its 20 activation energies are off by 7 kJ/mol (42%), which missed. In that order CCSD(T), which lacks that Ti case, is off by 6%, 16%, elevenfold, eightfold and 21%. Four more cases have no calculated rate. Nearly all the rates are of silanes and germanes, and none is of Mo, W, Ru, Rh or Ir, nor of an exchange between centres, a silylation, an addition to an oxo or a transfer of O.", "In 47 random cases with a rate, most of them small, a separate search from other random starts gave one over ten times higher in 1 (2%), by 300,000 times, and over ten times lower in 2.", "DFT refines only the potential's lowest saddle for a stage, unless that fails. "], "molecules": {"Mo(NH2)2Cl2": {"spin": "triplet", "other_spins_over_it_kJ_mol": {"singlet": {"ωB97M-V": 17.9, "PW6B95-D3(BJ)": 14.5, "PBE0-D3(BJ)": 22.6, "r²SCAN-D4": 29.0}}, "reacting_bonds": ["Mo–Cl 2.28 Å, order 1.08"], "charges_e": ["Mo +0.69"], "dipole_D": 4.3, "symmetry_number": 1}, "NH3": {"spin": "singlet", "reacting_bonds": ["H–N 1.01 Å, order 1.00"], "dipole_D": 1.7, "symmetry_number": 3}, "Mo(NH2)3Cl": {"spin": "triplet", "other_spins_over_it_kJ_mol": {"singlet": {"ωB97M-V": 14.8, "PW6B95-D3(BJ)": 10.7, "PBE0-D3(BJ)": 20.5, "r²SCAN-D4": 30.3}}, "reacting_bonds": ["Mo–N 1.93 Å, order 1.12"], "charges_e": ["Mo +0.70"], "dipole_D": 3.65, "symmetry_number": 1}, "HCl": {"spin": "singlet", "reacting_bonds": ["H–Cl 1.28 Å, order 0.99"], "dipole_D": 1.26, "symmetry_number": 1}}, "reaction_enthalpy_at_298_K_kJ_mol": {"ωB97M-V": 70.9, "PW6B95-D3(BJ)": 77.8, "PBE0-D3(BJ)": 76.2, "r²SCAN-D4": 76.6, "CCSD(T)": 71.4, "range": "6.9 kJ/mol, 9% of their mean size", "signs": "agree"}, "of_which_zero_point_kJ_mol": -8.5, "reaction_entropy_at_298_K_J_mol_K": -6.9, "ωB97M-V_reaction_free_energy_at_1_bar_kJ_mol": {"100 °C": 73.2, "200 °C": 73.4, "300 °C": 73.3, "400 °C": 73.0}, "paths": [{"whole_spin": "triplet", "tries": 76, "path": "The lowest found. A lower one may exist.", "stages": [{"no_barrier": "On the potential the free products can fall together into the reactants' complex with no barrier. ωB97X-D3(BJ) single points at 21 places on that approach, from +1 to -234 kJ/mol over those molecules in their lowest spins, show none over 4 kJ/mol, though one between two of them wouldn't show, and that functional and basis tend to bind more than ωB97M-V does."}], "lowest_complexes_found": [{"what": "the reactants' complex", "enthalpy_over_the_free_reactants_at_298_K_kJ_mol": {"ωB97M-V": -125.6, "PW6B95-D3(BJ)": -115.3, "PBE0-D3(BJ)": -121.2, "r²SCAN-D4": -118.4, "range": "10.3 kJ/mol, 9% of their mean size", "signs": "agree"}, "entropy_at_298_K_J_mol_K": -156.8, "parting": ["Mo–Cl 2.38 Å, order 0.94", "H–N 1.02 Å, order 0.95"], "forming": ["Mo–N 2.21 Å, order 0.49", "H–Cl 2.85 Å, order 0.00"], "charge_on_the_first_reactants_atoms_e": -0.29, "spin_on_them": 1.98}]}], "rates": {"no_saddle": "The methods enter only by the reaction's free energy, so their agreement says nothing of the rate's error.", "°C": [100, 200, 300, 400], "log10_rate_constant_cm3_per_molecule_and_s": {"ωB97M-V": [-19.6, -17.4, -16.0, -14.9], "PW6B95-D3(BJ)": [-20.6, -18.2, -16.6, -15.5], "PBE0-D3(BJ)": [-20.4, -18.0, -16.5, -15.3], "r²SCAN-D4": [-20.5, -18.1, -16.5, -15.4], "CCSD(T)": [-19.7, -17.5, -16.0, -15.0], "range": [1.0, 0.8, 0.6, 0.6]}, "ωB97M-V_log10_chance_per_collision": [-10.4, -8.2, -6.8, -5.8], "ωB97M-V_limited_at_300_°C_by": "the products' parting, so this is only a ceiling, and the need to line up can make the real rate far lower"}, "doubts": ["Some of these results are doubtful; see the notes after them."], "notes_on_the_results": {"doubts": ["At 100 °C and 1 bar a complex's free energy in ωB97M-V is 67 kJ/mol under both the free reactants' and the products'. So once collisions have cooled it the pair can be held there, and the products may come far more slowly than this rate, which counts only free reactants."]}, "run_times": ["search over shapes, conformers and spins, with the learned potential OrbMol-v2, 4 runs (2 to 11 atoms): 10 to 67 s each on 4 vCPUs (AMD EPYC).", "ωB97X-D3(BJ) relaxations and vibrations, and single points in four functionals, in PySCF, 2 runs (9 to 11 atoms): 2,443 to 2,617 s each on 8 vCPUs (AMD EPYC).", "ωB97X-D3(BJ) relaxations and vibrations, and single points in four functionals, in PySCF, 2 runs (2 to 4 atoms): 8 to 16 s each on 4 vCPUs (AMD EPYC).", "search for a reaction's path, with the learned potential OrbMol-v2 (13 atoms): 290 s on 16 vCPUs (AMD EPYC).", "ωB97X-D3(BJ) single points along a path, in PySCF (13 atoms): 1,000 s on 8 vCPUs (AMD EPYC).", "ωB97X-D3(BJ) relaxation of a complex, its vibrations, and single points in four functionals, in PySCF (13 atoms): 1,373 s on 8 vCPUs (AMD EPYC).", "CCSD(T) in a triple-zeta basis, and MP2 in that and a quadruple-zeta one, in PySCF, 2 runs (9 to 11 atoms): 2,830 to 5,594 s each on 16 vCPUs (AMD EPYC, Intel Xeon).", "CCSD(T) in a triple-zeta basis, and MP2 in that and a quadruple-zeta one, in PySCF, 2 runs (2 to 4 atoms): 4 to 8 s each on 4 vCPUs (AMD EPYC)."]}